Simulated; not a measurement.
{"title": "Diffusion of Ir through hexagonal MoC, as an interstitial", "series": ["Guests in hexagonal MoC, between the sites", "Ir in conducting carbides, between the sites"], "method": "Plane-wave PAW DFT in our DFT code, in a neutral periodic cell of the ideal crystal, of fixed size, at 0 K, with no zero-point energy or spin–orbit coupling. The learned potential PET-OMat-S 1.0 proposed starting structures, and gives none of the values. r²SCAN relaxed them with quicker settings: a 2×2×2 k-mesh, a smearing of 0.2 eV, coarser grids, larger cores for a host's late metals, and plane waves that fade out around 390 eV. r²SCAN's energies are single points at those structures, on a 6×6×6 mesh (interpolated from a coarser one) with that cutoff at 570 eV and a search for lower electronic and magnetic states, and are extrapolated from a smearing of 0.1 eV to none. PBEsol, RPBE and optB86b-vdW gave single points on the coarse mesh, with spin only where r²SCAN has moments and with those structures stretched to each one's own lattice, and take r²SCAN's correction for the mesh.", "search": "The potential found 13 forms and tried 102 paths between them. r²SCAN then made 44 relaxations, screened the saddles that could matter by single points, and made 52 climbing-image elastic bands, from bent starts. No saddle's vibrations were calculated. The search lets the guest push out a host atom that stays near, but adds no other defect to the ideal crystal. This is diffusion through the perfect lattice, while in a real film grain boundaries are often much faster.", "definitions": "The migration barrier is the highest saddle of the lowest path found on which the guest can travel without end, over the defect's lowest form. The highest saddle over the guest's own element is the solution energy plus the barrier. The guest comes from face-centred cubic Ir. The host's formation energy takes its carbon from diamond. A relaxation volume is by how much the defect would swell the crystal at a fixed shape (which the bulk modulus also assumes), and directions are on the conventional cell's three axes.", "known_errors": "Interstitials' barriers in compounds haven't been checked against measurements. In tests, a final mesh 1.6 times as dense moved 9 barriers by 0.01 eV on average (0.4% of their size, and 0.03 eV at most), and 21 vacancies' formation energies by 0.03 eV on average (1.4% of their size, and 0.13 eV at most). Cells of twice the size moved 14 barriers by 0.09 eV on average (3.0% of their size, and 0.39 eV at most), and 12 vacancies' formation energies by 0.07 eV on average (2.3% of their size, and 0.29 eV at most). VASP in our DFT code's place moved 7 barriers by 0.01 eV on average (0.3% of their size, and 0.02 eV at most), and 4 vacancies' formation energies by 0.01 eV on average (0.3% of their size, and 0.02 eV at most). The search can miss a lower path or form. Of 53 routes that a test searched again, twice as hard and with other potentials, 4 ended with a saddle or a resting form over 0.1 eV lower, and 2 with one that much higher, by up to 23% of the barrier. ", "host": {"name": "hexagonal MoC", "structure": "WC type", "space_group": "P-6m2 (187)", "r²SCAN lattice constants, Å": [2.912, 2.912, 2.817], "r²SCAN bulk modulus, GPa": 365, "supercell": "128 sites, at least 11.27 Å from their images", "formation energy, eV per atom": {"r²SCAN": -0.21, "PBEsol": -0.22, "RPBE": -0.18, "optB86b-vdW": -0.22}, "r²SCAN mean Bader charges, e": {"Mo": 1.34, "C": -1.34}, "r²SCAN chemical potentials, in eV from the pure elements'": {"Mo-rich": {"Mo": 0.0, "C": -0.43}, "C-rich": {"Mo": -0.43, "C": 0.0}}}, "values": {"migration barrier, eV": {"r²SCAN": 1.08, "PBEsol": 1.27, "RPBE": 1.03, "optB86b-vdW": 1.1}, "solution energy, eV": {"r²SCAN": 9.56, "PBEsol": 9.57, "RPBE": 9.24, "optB86b-vdW": 9.5}, "highest saddle over the guest's own element, eV": {"r²SCAN": 10.65, "PBEsol": 10.84, "RPBE": 10.27, "optB86b-vdW": 10.6}, "directions": "That barrier is for travel within the (0 0 1) plane or any equivalent.", "migration barrier in all three dimensions (an upper bound), eV": {"r²SCAN": 3.08, "PBEsol": 3.35, "RPBE": 3.02, "optB86b-vdW": 3.13}, "with the guest never resting on a host atom's site": {"lowest such form over the lowest of all, eV": {"r²SCAN": 0.51, "PBEsol": 0.44, "RPBE": 0.47, "optB86b-vdW": 0.46}, "migration barrier from that form, eV": {"r²SCAN": 4.43, "PBEsol": 4.76, "RPBE": 4.36, "optB86b-vdW": 4.5}}, "agreement": "r²SCAN, PBEsol, RPBE and optB86b-vdW put the migration barrier from 1.03 to 1.27 eV, a spread of 22% of r²SCAN's value."}, "rates": {"about": "Each is log₁₀ of a rate in s⁻¹, as ν exp(−E/kT) with that functional's energy. ν is 3.6 THz, the frequency in a sine-shaped well of the limiting hop's r²SCAN height, length and mass. That leaves out the entropy and the number of equivalent hops, which can add two or more decades, and an error of 0.1 eV is 0.75 decades at 400 °C.", "one interstitial's passages over the highest saddle": {"100 °C": {"r²SCAN": -2.1, "PBEsol": -4.6, "RPBE": -1.4, "optB86b-vdW": -2.3}, "400 °C": {"r²SCAN": 4.5, "PBEsol": 3.0, "RPBE": 4.8, "optB86b-vdW": 4.3}, "800 °C": {"r²SCAN": 7.5, "PBEsol": 6.6, "RPBE": 7.7, "optB86b-vdW": 7.4}}}, "the lowest form, in r²SCAN": {"form": "The guest is on a site of C, 0.46 Å from its centre. An atom of C (2.1 Å from the guest) lies off the sites, 1.58 Å from an atom of C.", "guest's nearest atoms' distances, Å": {"C": [2.07, 2.34], "Mo": [2.29, 2.36, 2.36, 2.48, 2.61, 2.61]}, "guest's Bader charge, e": -0.51, "guest's Bader volume, Å³": 14.6, "guest's moment, μB": 0.0, "relaxation volume, Å³": 20.2, "atoms around the guest (x y z from it, Å)": "C 1.76 -1.01 -0.40; Mo -1.71 1.00 1.15; C 0.14 -0.07 2.33; Mo 0.16 -2.07 1.11; Mo 1.87 0.91 1.11; Mo -1.41 0.82 -1.88; Mo 0.14 -1.81 -1.88; Mo 1.64 0.80 -1.87; C -2.84 -0.06 -0.46; C -1.35 2.51 -0.45; C -1.31 -2.64 -0.44; C 1.64 2.47 -0.44; C 1.70 -2.58 -0.44; C 3.09 -0.17 -0.44; C 0.13 -0.07 -3.23; Mo -2.75 -1.76 0.98; Mo 0.16 3.28 0.98"}, "the highest saddle, in r²SCAN": {"on a hop in which": "the guest moves 1.37 Å and an atom of C moves 1.21 Å", "guest's nearest atoms' distances, Å": {"C": [2.01, 2.07, 2.11], "Mo": [2.33, 2.33, 2.39, 2.39]}, "guest's Bader charge, e": -0.44, "guest's Bader volume, Å³": 14.0, "guest's moment, μB": 0.0, "relaxation volume, Å³": 22.5, "atoms around the guest (x y z from it, Å)": "C -2.00 -0.07 0.00; C 1.99 0.57 0.00; C 0.47 -2.06 0.00; Mo 0.49 1.65 -1.57; Mo 0.49 1.65 1.57; Mo -1.19 -1.31 -1.61; Mo -1.19 -1.31 1.61; Mo 1.90 -1.13 -1.43; Mo 1.90 -1.13 1.43; C -1.11 0.61 -2.84; C -1.11 0.61 2.84; C 0.39 3.18 0.00; C -2.60 -1.95 0.00; Mo -2.60 1.41 -1.41; Mo -2.60 1.41 1.41; C 1.85 0.61 -2.85; C 1.85 0.61 2.85; C 0.38 -1.97 -2.87; C 0.38 -1.97 2.87"}, "path": {"about": "Energies here are r²SCAN's with the quicker settings, over form A, which is the lowest with the final ones. These hops can be repeated without end, and each round advances the guest by 2.52 Å along [1 2 0] on average.", "forms": {"A": {"energy, eV": 0.0, "form": "The guest is on a site of C, 0.46 Å from its centre. An atom of C (2.1 Å from the guest) lies off the sites, 1.58 Å from an atom of C."}, "B": {"energy, eV": 0.83, "form": "The guest lies off the sites, 1.41 Å from the nearest."}}, "hops": [{"from": "A", "to": "B", "in which": "the guest moves 1.37 Å and an atom of C moves 1.21 Å", "top, eV": 1.03}, {"from": "B", "to": "B", "in which": "the guest moves 0.39 Å, an atom of C moves 0.38 Å and an atom of C moves 0.37 Å", "top, eV": 0.98}, {"from": "B", "to": "B", "in which": "an atom of C moves 1.03 Å", "top, eV": 0.95}, {"from": "B", "to": "A", "in which": "the guest moves 1.37 Å and an atom of C moves 1.21 Å", "top, eV": 1.03}]}, "run_times": ["r²SCAN relaxation of the perfect supercell, in our DFT code (128 atoms): 54 s on 16 vCPUs (AMD EPYC).", "r²SCAN single points at the full cutoff, on the fine mesh with a search for lower electronic states, and on the coarse mesh, in our DFT code, 8 runs (128 to 129 atoms): 33 to 46 s each on one H100.", "single points in PBEsol, RPBE, optB86b-vdW, in our DFT code, 2 runs (128 to 129 atoms): 16 to 58 s each on one H100.", "relaxations of a reference crystal or molecule in each functional, in our DFT code, 8 runs (1 to 8 atoms): 8 to 29 s each on 8 vCPUs (AMD EPYC, AMD EPYC 9755, Intel Xeon, Intel Xeon 6975P-C).", "a search for forms and paths with the learned potential PET-OMat-S 1.0, which only proposes structures (129 atoms): 6,562 s on 8 vCPUs (AMD EPYC).", "a stretch of the search for the lowest path, which is many r²SCAN relaxations and elastic bands, in our DFT code (129 atoms): 1,997 s on one H100."]}